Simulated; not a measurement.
{"material": "Fm-3m Co₂FeAl(111) on Fddd RuAl₂(001)", "family": "metals on semiconductors and insulators", "design": {"substrate": "RuAl2", "film": "Co2FeAl", "fit": 1}, "method": "One abrupt interface between two stoichiometric slabs in vacuum, at 0 K, with the film strained to the substrate. Indices are on the axes of each space group's standard setting. Each crystal was relaxed beforehand in r²SCAN+rVV10 in VASP. The learned potential PET-MAD ranked its faces and endings, and with D3 chose the arrangement, and but for magnetic metals and some other magnets set the film's thinning and inner displacements and each slab's far face, which DFT holds as they are. r²SCAN+rVV10 in our DFT code (PAW, 480 eV, dipole correction) relaxed up to 6 Å on each side of the interface, and the same atoms of each slab alone, for up to three pairs of endings. The values are those of the pair with the highest work of separation less the cost of its two cuts, which is the potential's less what the bare slabs gain in DFT. Band edges are those of the unstrained bulk crystals in HSE06, plus any spin–orbit shift from r²SCAN in VASP, lined up by the atoms' potentials in each slab's middle, and followed to the interface along any field there.", "check_against_measurements": {"summary": "The barriers were compared with published measurements on 249 pairs, whatever face was measured and with a pair's two barriers related by its measured gap, and were 0.45 eV off for electrons and 0.53 for holes (root mean square), with the largest misses on wide gaps. Their differences between two substrates under one metal beat predicting none, though for electrons only narrowly without the gaps of over 5 eV, but those between two metals on one substrate didn't: they were 0.44 eV off against 0.38, though 70% of those measured at 0.2 eV or more had the right sign. The works were compared with those of 62 pairs, mostly from liquid drops on ceramics or glass and then raised by 28% (the median by which the solid metals' calculated surface energies exceed their liquids' measured surface tensions), and were 0.76 J/m² too high on average, most of all on nitrides, SiC and diamond, and their differences were worse than predicting none (1.04 against 0.54 J/m²). The dipole is unchecked. Where two metals' barriers were calculated to differ by 0.65 eV or more, the measured difference was typically a third of that, so a ranking of metals is the calculation's, and may not hold in real contacts. The 25 electron barriers that were calculated at 0.6 eV or less, with 1.5 eV or more for holes, were 0.5 eV too low on average. About a fifth of the library was added after this comparison: most of its magnets, ordered alloys and semimetals, every crystal of over 24 atoms, and those with Pr, Nd or a noble gas. Eleven electron barriers with those metals, seven of them Cr's, were then 0.77 eV off, or 0.43 without Cr on BN, which was 2.2 eV too low. Three more were stopped unfinished.", "properties": {"electron barrier": {"bar": "missed, with an error in a change of substrate of 0.63 eV, against a bar of 0.40 and 1.31 for predicting no change", "least_change_taken_as_resolved": "0.65 eV"}, "hole barrier": {"bar": "missed, with an error in a change of substrate of 0.80 eV, against a bar of 0.40 and 1.71 for predicting no change", "least_change_taken_as_resolved": "0.8 eV"}}, "failed": {"a barrier's change between two metals on one substrate": "an error of 0.44 eV, against a bar of 0.40 and 0.38 for predicting no change", "work of separation": "an error in a change of 1.04 J/m², against a bar of 0.45 and 0.54 for predicting no change"}}, "known_limit": "Against measurements of liquid metals on crystals with a gap, this method's works of separation did worse than predicting no change. They are those of ideal, clean faces, and can be many times the measured ones, above all on diamond, SiC and nitrides.", "warnings": ["Nothing tests how far the two crystals would react in time, or whether this interface could be grown. Other faces, endings or oxygen contents can give very different values."], "caution": "Some of these results are doubtful; see the notes after them.", "substrate": {"formula": "RuAl2", "space_group": "Fddd", "lattice_lengths_A": [4.699, 7.963, 8.772], "face": "(001)", "cells_in_the_ending": 1, "outer_planes_before_relaxing": "RuAl₂, RuAl₂ at 2.2 Å", "on_the_relaxed_bare_face": "each element's outermost atom lies at a depth of 0.0 Å for Al and 0.1 Å for Ru", "hse06_gap_eV": 0.59, "r2scan_rvv10_gap_without_spin_orbit_coupling_eV": 0.18, "spin_orbit_coupling_included": true, "bare_ionisation_energy_eV": 4.35, "bare_electron_affinity_eV": 3.76}, "film": {"formula": "Co2FeAl", "space_group": "Fm-3m", "lattice_lengths_A": [5.644, 5.644, 5.644], "face": "(111)", "cells_in_the_ending": 1, "outer_planes_before_relaxing": "Co, Fe at 0.8 Å, Co at 1.6 Å, Al at 2.4 Å", "on_the_relaxed_bare_face": "each element's outermost atom lies at a depth of 0.0 Å for Co, 0.8 Å for Fe and 2.4 Å for Al", "note": "The lattice lengths are the unstrained crystal's, and the bare levels the strained film's.", "bare_work_function_eV": 4.08}, "fit": "4 cells of Co₂FeAl(111) on 3 of RuAl₂(001), with [1-10] along [010], in 56.1 Å² and 163 atoms; the film is strained by +2.0% and −0.2% in the plane and −1.0% along its normal", "values": {"electron_barrier_eV": 0.84, "hole_barrier_eV": -0.25, "work_of_separation_J_per_m2": 3.6, "shortest_distance_across_A": 2.23, "interface_dipole_eV": -0.52}, "standard_errors": {"electron_barrier_eV": 0.25, "hole_barrier_eV": 0.25, "interface_dipole_eV": 0.25}, "definitions": {"electron_barrier_eV": "The substrate's conduction edge less the Fermi level.", "hole_barrier_eV": "The Fermi level less the substrate's valence edge.", "work_of_separation_J_per_m2": "The energy to part the interface into two relaxed slabs, with the film still strained.", "shortest_distance_across_A": "The shortest distance between an atom of the substrate and one of the film.", "interface_dipole_eV": "How far joining raises the film's levels against the substrate's, from where a common vacuum level puts them.", "standard_errors": "Rough allowances for tied endings, a field in a slab, charge in r²SCAN's bands or a semimetal's gap on the k-mesh. They aren't statistical, and leave out the method's own error."}, "search": ["the learned potential PET-MAD, with D3's dispersion, relaxed 30 placings of 3 pairs of endings, and has a work of separation of 4.01 J/m² for this one", "RuAl₂ ends, before relaxing and in one cell of its face, in RuAl₂, RuAl₂ at 2.2 Å", "Co₂FeAl ends, before relaxing and in one cell of its face, in Co, Fe at 0.8 Å, Co at 1.6 Å, Al at 2.4 Å", "the potential has no spin, and was given Ni in place of Co and Cr in place of Fe", "in the search, ferromagnetic Co₂FeAl kept its bulk's structure throughout"], "other_endings": ["in the same DFT with Co₂FeAl ending in Fe, Co at 0.8 Å, Al at 1.6 Å, Co at 2.4 Å, which ranks 0.36 J/m² behind: electron barrier 0.76 eV, hole barrier −0.16 eV, dipole −0.23 eV and work of separation 3.45 J/m², with a bare work function of 4.28 eV for Co₂FeAl and Fe–Ru nearest across (its joined cell's furthest atom, of Co, moved 0.42 Å; less sure, for a field in a slab, a negative barrier, states deep in a bare slab's gap and an unsettled relaxation)", "in the same DFT with Co₂FeAl ending in Al, Co at 0.8 Å, Fe at 1.6 Å, Co at 2.4 Å, which ranks 0.68 J/m² behind: electron barrier 0.64 eV, hole barrier −0.05 eV, dipole +0.10 eV and work of separation 2.97 J/m², with a bare work function of 4.50 eV for Co₂FeAl and Al–Ru nearest across (its joined cell's furthest atom, of Co, moved 0.39 Å; less sure, for a field in a slab, a negative barrier and states deep in a bare slab's gap)"], "bonding": "shortest distance across 2.23 Å (Co–Ru, the film's atom first); contacts within 1.17 times their covalent radii and 0.7 Å of both atoms' shortest: Co–Ru 12.5 per nm² at 2.23–3.01 Å, Co–Al 10.7 per nm² at 2.31–2.35 Å, Fe–Ru 7.1 per nm² at 2.54–3.21 Å, Fe–Al 10.7 per nm² at 2.77–2.84 Å", "structure": {"cell_A": [[6.857, 4.047, 0.0], [-7.011, 4.047, 0.0], [0.0, 0.0, 50.4]], "symbols": "Ru Al Al Ru Al Al Ru Al Al Ru Al Al Ru Al Al Ru Al Al Ru Al Al Ru Al Al Ru Al Al Ru Al Al Ru Al Al Ru Al Al Ru Al Al Ru Al Al Ru Al Al Ru Al Al Ru Al Al Ru Al Al Ru Al Al Ru Al Al Ru Al Al Ru Al Al Ru Al Al Ru Al Al Ru Al Al Ru Al Al Ru Al Al Ru Al Al Ru Al Al Ru Al Al Ru Al Al Ru Al Al Ru Al Al Al Co Fe Co Al Co Fe Co Al Co Fe Co Al Co Fe Co Al Co Fe Co Al Co Fe Co Al Co Fe Co Al Co Fe Co Al Co Fe Co Al Co Fe Co Al Co Fe Co Al Co Fe Co Al Co Fe Co Al Co Fe Co Al Co Fe Co Al Co Fe Co", "substrate_atoms": 99, "positions_from_the_learned_potential_A": [[-1.27, 6.07, 7.43], [1.1, 4.7, 7.23], [0.98, 7.43, 7.22], [-2.39, 4.04, 9.57], [-0.13, 5.37, 9.49], [-4.66, 2.72, 9.49], [-0.08, 4.04, 11.73], [-0.1, 6.76, 11.7], [2.18, 5.38, 11.7], [1.04, 6.07, 13.89], [-3.56, 3.36, 13.89], [-1.22, 4.74, 13.89], [-1.27, 6.07, 16.08], [1.09, 4.74, 16.08], [0.99, 7.4, 16.08], [-2.39, 4.05, 18.28], [-0.13, 5.38, 18.28], [-4.65, 2.72, 18.28], [-0.08, 4.05, 20.47], [-0.1, 6.76, 20.47], [2.18, 5.38, 20.47], [1.04, 6.07, 22.66], [-3.56, 3.36, 22.66], [-1.22, 4.74, 22.66], [-1.26, 6.06, 24.83], [1.07, 4.75, 24.86], [1.01, 7.4, 24.86], [-2.38, 4.05, 27.02], [-0.12, 5.39, 27.11], [-4.65, 2.73, 27.11], [-0.09, 4.06, 29.36], [-0.18, 6.83, 29.33], [2.32, 5.33, 29.3], [1.12, 2.02, 7.43], [-3.53, 4.7, 7.23], [3.36, 3.39, 7.22], [-0.16, 8.09, 9.57], [-4.75, 5.37, 9.49], [4.59, 2.72, 9.49], [-4.7, 4.04, 11.73], [2.29, 2.71, 11.7], [-2.45, 5.38, 11.7], [3.43, 2.02, 13.89], [5.69, 3.36, 13.89], [1.17, 0.69, 13.89], [1.12, 2.02, 16.08], [-3.53, 4.74, 16.08], [3.37, 3.36, 16.08], [0.0, 0.0, 18.28], [2.26, 1.33, 18.28], [4.6, 2.72, 18.28], [-4.7, 4.05, 20.47], [2.29, 2.72, 20.47], [-2.44, 5.38, 20.47], [3.43, 2.02, 22.66], [5.69, 3.36, 22.66], [1.17, 0.69, 22.66], [1.12, 2.02, 24.84], [-3.53, 4.75, 24.86], [3.34, 3.37, 24.82], [-6.97, 4.05, 27.0], [-4.77, 5.36, 27.1], [-2.41, 6.71, 26.92], [-4.65, 4.06, 29.36], [2.37, 2.76, 29.27], [-2.4, 5.43, 29.21], [3.35, 6.07, 7.43], [5.72, 4.7, 7.23], [-1.26, 3.39, 7.22], [2.23, 4.04, 9.57], [4.49, 5.37, 9.49], [-0.04, 2.72, 9.49], [4.54, 4.04, 11.73], [-2.33, 2.71, 11.7], [-0.06, 1.33, 11.7], [-1.19, 2.02, 13.89], [1.06, 3.36, 13.89], [3.41, 4.74, 13.89], [3.35, 6.07, 16.08], [-1.14, 0.69, 16.08], [-1.25, 3.36, 16.08], [2.23, 4.05, 18.28], [4.49, 5.38, 18.28], [-0.02, 2.72, 18.28], [4.55, 4.05, 20.47], [-2.33, 2.72, 20.47], [-0.05, 1.33, 20.47], [-1.19, 2.02, 22.66], [1.06, 3.36, 22.66], [3.41, 4.74, 22.66], [-3.52, 2.03, 24.83], [-1.11, 0.68, 24.83], [-1.24, 3.34, 24.86], [2.2, 4.05, 27.01], [-2.37, 1.4, 26.93], [-0.0, 2.72, 27.1], [4.56, 4.05, 28.87], [-2.34, 2.68, 29.23], [-0.08, 1.29, 29.32], [4.63, 4.07, 43.18], [-1.11, 2.05, 42.37], [-3.42, 2.05, 41.56], [4.63, 4.07, 40.75], [-1.11, 2.05, 39.95], [-3.42, 2.05, 39.14], [4.63, 4.07, 38.33], [-1.11, 2.05, 37.53], [-3.42, 2.05, 36.72], [4.63, 4.07, 35.91], [-1.11, 2.05, 35.11], [-3.42, 2.05, 34.3], [4.63, 4.07, 33.49], [-1.11, 2.05, 32.69], [-3.42, 2.05, 31.88], [4.63, 4.07, 31.07], [1.2, 2.05, 43.18], [2.32, 4.07, 42.37], [0.0, 4.07, 41.56], [1.2, 2.05, 40.75], [2.32, 4.07, 39.95], [0.0, 4.07, 39.14], [1.2, 2.05, 38.33], [2.32, 4.07, 37.53], [0.0, 4.07, 36.72], [1.2, 2.05, 35.91], [2.32, 4.07, 35.11], [0.0, 4.07, 34.3], [1.2, 2.05, 33.49], [2.32, 4.07, 32.69], [0.0, 4.07, 31.88], [1.2, 2.05, 31.07], [1.12, 6.1, 43.18], [-4.62, 4.07, 42.37], [-6.93, 4.07, 41.56], [1.12, 6.1, 40.75], [-4.62, 4.07, 39.95], [-6.93, 4.07, 39.14], [1.12, 6.1, 38.33], [-4.62, 4.07, 37.53], [-6.93, 4.07, 36.72], [1.12, 6.1, 35.91], [-4.62, 4.07, 35.11], [-6.93, 4.07, 34.3], [1.12, 6.1, 33.49], [-4.62, 4.07, 32.69], [-6.93, 4.07, 31.88], [1.12, 6.1, 31.07], [-2.31, 4.07, 43.18], [-1.19, 6.1, 42.37], [-3.5, 6.1, 41.56], [-2.31, 4.07, 40.75], [-1.19, 6.1, 39.95], [-3.5, 6.1, 39.14], [-2.31, 4.07, 38.33], [-1.19, 6.1, 37.53], [-3.5, 6.1, 36.72], [-2.31, 4.07, 35.91], [-1.19, 6.1, 35.11], [-3.5, 6.1, 34.3], [-2.31, 4.07, 33.49], [-1.19, 6.1, 32.69], [-3.5, 6.1, 31.88], [-2.31, 4.07, 31.07]], "relaxed_positions_A": [[-1.27, 6.07, 7.43], [1.1, 4.7, 7.23], [0.98, 7.43, 7.22], [-2.39, 4.04, 9.57], [-0.13, 5.37, 9.49], [-4.66, 2.72, 9.49], [-0.08, 4.04, 11.73], [-0.1, 6.76, 11.7], [2.18, 5.38, 11.7], [1.04, 6.07, 13.89], [-3.56, 3.36, 13.89], [-1.22, 4.74, 13.89], [-1.27, 6.07, 16.08], [1.09, 4.74, 16.08], [0.99, 7.4, 16.08], [-2.39, 4.05, 18.28], [-0.13, 5.38, 18.28], [-4.65, 2.72, 18.28], [-0.08, 4.05, 20.47], [-0.1, 6.76, 20.47], [2.18, 5.38, 20.47], [1.04, 6.07, 22.66], [-3.56, 3.36, 22.66], [-1.22, 4.74, 22.66], [-1.26, 6.07, 24.85], [1.08, 4.74, 24.86], [1.01, 7.4, 24.87], [-2.41, 4.04, 27.05], [-0.12, 5.39, 27.07], [-4.66, 2.72, 27.13], [-0.11, 4.06, 29.26], [-0.19, 6.8, 29.29], [2.27, 5.3, 29.32], [1.12, 2.02, 7.43], [-3.53, 4.7, 7.23], [3.36, 3.39, 7.22], [-0.16, 8.09, 9.57], [-4.75, 5.37, 9.49], [4.59, 2.72, 9.49], [-4.7, 4.04, 11.73], [2.29, 2.71, 11.7], [-2.45, 5.38, 11.7], [3.43, 2.02, 13.89], [5.69, 3.36, 13.89], [1.17, 0.69, 13.89], [1.12, 2.02, 16.08], [-3.53, 4.74, 16.08], [3.37, 3.36, 16.08], [0.0, 0.0, 18.28], [2.26, 1.33, 18.28], [4.6, 2.72, 18.28], [-4.7, 4.05, 20.47], [2.29, 2.72, 20.47], [-2.44, 5.38, 20.47], [3.43, 2.02, 22.66], [5.69, 3.36, 22.66], [1.17, 0.69, 22.66], [1.12, 2.02, 24.86], [-3.53, 4.75, 24.87], [3.36, 3.37, 24.83], [-6.97, 4.06, 27.06], [-4.75, 5.36, 27.11], [-2.42, 6.74, 26.97], [-4.67, 4.05, 29.54], [2.32, 2.77, 29.28], [-2.39, 5.42, 29.22], [3.35, 6.07, 7.43], [5.72, 4.7, 7.23], [-1.26, 3.39, 7.22], [2.23, 4.04, 9.57], [4.49, 5.37, 9.49], [-0.04, 2.72, 9.49], [4.54, 4.04, 11.73], [-2.33, 2.71, 11.7], [-0.06, 1.33, 11.7], [-1.19, 2.02, 13.89], [1.06, 3.36, 13.89], [3.41, 4.74, 13.89], [3.35, 6.07, 16.08], [-1.14, 0.69, 16.08], [-1.25, 3.36, 16.08], [2.23, 4.05, 18.28], [4.49, 5.38, 18.28], [-0.02, 2.72, 18.28], [4.55, 4.05, 20.47], [-2.33, 2.72, 20.47], [-0.05, 1.33, 20.47], [-1.19, 2.02, 22.66], [1.06, 3.36, 22.66], [3.41, 4.74, 22.66], [-3.51, 2.03, 24.85], [-1.12, 0.68, 24.84], [-1.25, 3.35, 24.87], [2.22, 4.05, 27.04], [-2.37, 1.37, 26.99], [-0.01, 2.71, 27.08], [4.56, 4.04, 29.01], [-2.31, 2.68, 29.26], [-0.1, 1.31, 29.31], [4.64, 4.04, 43.11], [-1.1, 2.02, 42.31], [-3.42, 2.02, 41.5], [4.64, 4.04, 40.69], [-1.1, 2.02, 39.89], [-3.42, 2.02, 39.08], [4.64, 4.04, 38.27], [-1.1, 2.02, 37.47], [-3.42, 2.02, 36.66], [4.63, 4.05, 35.86], [-1.11, 2.04, 35.02], [-3.43, 2.04, 34.19], [4.62, 4.07, 33.53], [-1.13, 2.04, 32.48], [-3.46, 2.08, 31.75], [4.61, 4.12, 31.25], [1.21, 2.02, 43.11], [2.33, 4.04, 42.31], [0.01, 4.04, 41.5], [1.21, 2.02, 40.69], [2.33, 4.04, 39.89], [0.01, 4.04, 39.08], [1.21, 2.02, 38.27], [2.33, 4.04, 37.47], [0.01, 4.04, 36.66], [1.21, 2.03, 35.84], [2.31, 4.06, 35.01], [-0.0, 4.06, 34.22], [1.19, 2.04, 33.46], [2.32, 4.08, 32.46], [-0.03, 4.09, 31.79], [1.14, 2.07, 31.14], [1.13, 6.06, 43.11], [-4.61, 4.04, 42.31], [-6.92, 4.04, 41.5], [1.13, 6.06, 40.69], [-4.61, 4.04, 39.89], [-6.92, 4.04, 39.08], [1.13, 6.06, 38.27], [-4.61, 4.04, 37.47], [-6.92, 4.04, 36.66], [1.13, 6.07, 35.83], [-4.62, 4.06, 35.02], [-6.93, 4.06, 34.2], [1.11, 6.1, 33.45], [-4.64, 4.09, 32.43], [-6.94, 4.09, 31.77], [1.08, 6.14, 31.12], [-2.3, 4.04, 43.11], [-1.18, 6.06, 42.31], [-3.49, 6.06, 41.5], [-2.3, 4.04, 40.69], [-1.18, 6.06, 39.89], [-3.49, 6.06, 39.08], [-2.3, 4.04, 38.27], [-1.18, 6.06, 37.47], [-3.49, 6.06, 36.66], [-2.3, 4.05, 35.84], [-1.19, 6.08, 35.02], [-3.51, 6.08, 34.19], [-2.32, 4.07, 33.45], [-1.22, 6.12, 32.46], [-3.54, 6.11, 31.72], [-2.37, 4.09, 31.14]], "largest_force_eV_per_A": 0.074}, "notes_on_the_results": {"warnings": ["Alone, the slab of RuAl₂ carries a field, by which its bare levels were moved 0.12 eV.", "Alone, the slab of RuAl₂ has states deep in its gap, as a face that isn't fully reconstructed does. Its bare levels, the dipole and the work may therefore be far from a real surface's, and so may the line-up where the crystals hardly bond.", "The Fermi level has reached r²SCAN's own valence band, whose carriers hold it back, so the barriers are less sure. The edges are read just behind the relaxed atoms.", "A negative barrier's size isn't reliable, since the edges were corrected after the charge had settled, and the k-mesh misses the band's extremum. It means that there is little or no barrier, and that the other is about the gap."]}, "run_times": ["structure search with the learned potential PET-MAD and D3 (163 atoms): 191 s on 16 vCPUs (AMD EPYC).", "r²SCAN+rVV10 potentials and edges of a bulk crystal in our DFT code (6 atoms): 6 s on 16 vCPUs (AMD EPYC).", "HSE06 band edges of a bulk crystal in our DFT code (6 atoms): 12 s on 16 vCPUs (Intel Xeon).", "r²SCAN+rVV10 relaxation of a slab in our DFT code, 10 runs (64 to 163 atoms): 82 to 4,128 s each on 16 vCPUs (Intel Xeon).", "r²SCAN+rVV10 single point of a slab in our DFT code, 3 runs (163 atoms): 352 to 1,188 s each on 60 vCPUs (Intel Xeon).", "r²SCAN+rVV10 single point of a slab in our DFT code, 4 runs (64 to 99 atoms): 70 to 471 s each on 16 vCPUs (AMD EPYC, Intel Xeon)."]}